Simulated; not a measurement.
{"material": "F-43m ZnTe(110) on Fm-3m MgS(100)", "family": "junctions of semiconductors and insulators", "design": {"substrate": "MgS", "film": "ZnTe", "fit": 1}, "method": "One abrupt interface between two stoichiometric slabs in vacuum, at 0 K, with the film strained to the substrate. Indices are on the axes of each space group's standard setting. Each crystal was relaxed beforehand in r²SCAN+rVV10 in VASP. The learned potential PET-MAD ranked its faces and endings, and with D3 chose the arrangement, and but for magnetic metals and some other magnets set the film's thinning and inner displacements and each slab's far face, which DFT holds as they are. r²SCAN+rVV10 in our DFT code (PAW, 480 eV, dipole correction) relaxed up to 6 Å on each side of the interface, and the same atoms of each slab alone, for up to three pairs of endings. The values are those of the pair with the highest work of separation less the cost of its two cuts, which is the potential's less what the bare slabs gain in DFT. Band edges are those of the unstrained bulk crystals in HSE06, plus any spin–orbit shift from r²SCAN in VASP, lined up by the atoms' potentials in each slab's middle, and followed to the interface along any field there.", "check_against_measurements": {"summary": "The valence offsets were compared with published measurements on 103 pairs, whatever face was measured, and the conduction offsets on 40, many of them derived from measured gaps. They were 0.91 and 0.93 eV off (root mean square). Half of the valence offsets were within 0.38 eV, but 19 missed by over 1 eV, and the worst by 3.9 eV. Sorted afterwards, those with a face that is said to be made neutral by a partly filled plane, or with a warning of a field, did no better than predicting no change, and those with a gap of over 6 eV were about 1.2 eV off. The work and the dipole are unchecked. About a fifth of the library was added after this comparison: most of its magnets, ordered alloys and semimetals, every crystal of over 24 atoms, and those with Pr, Nd or a noble gas.", "properties": {"valence offset": {"bar": "missed, with a mean error in a change of 0.92 eV, against a bar of 0.35 and 1.76 for predicting no change", "least_change_taken_as_resolved": "0.95 eV"}, "conduction offset": {"bar": "missed, with a mean error in a change of 0.70 eV, against a bar of 0.35 and 1.42 for predicting no change", "least_change_taken_as_resolved": "0.95 eV"}}}, "known_limit": "Our DFT code often warns that a k-mesh, which is shifted off Γ, lacks the crystal's symmetry. For 107 bulk crystals with that warning, the HSE06 gaps were within 0.1 eV of VASP's. Its effect on the slabs is untested.", "warnings": ["Nothing tests how far the two crystals would react in time, or whether this interface could be grown. Other faces, endings or oxygen contents can give very different values."], "substrate": {"formula": "MgS", "space_group": "Fm-3m", "lattice_lengths_A": [5.18, 5.18, 5.18], "face": "(100)", "cells_in_the_ending": 1, "outer_planes_before_relaxing": "MgS, MgS at 2.6 Å", "on_the_relaxed_bare_face": "each element's outermost atom lies at a depth of 0.0 Å for S and 0.2 Å for Mg", "hse06_gap_eV": 3.83, "r2scan_rvv10_gap_without_spin_orbit_coupling_eV": 3.46, "spin_orbit_coupling_included": false, "bare_ionisation_energy_eV": 6.0, "bare_electron_affinity_eV": 2.16}, "film": {"formula": "ZnTe", "space_group": "F-43m", "lattice_lengths_A": [6.085, 6.085, 6.085], "face": "(110)", "cells_in_the_ending": 1, "outer_planes_before_relaxing": "ZnTe, ZnTe at 2.2 Å", "on_the_relaxed_bare_face": "each element's outermost atom lies at a depth of 0.0 Å for Te and 0.7 Å for Zn", "note": "The lattice lengths are the unstrained crystal's, and the bare levels the strained film's.", "hse06_gap_eV": 2.03, "r2scan_rvv10_gap_without_spin_orbit_coupling_eV": 1.83, "spin_orbit_coupling_included": true, "bare_ionisation_energy_eV": 5.37, "bare_electron_affinity_eV": 3.33}, "fit": "3 cells of ZnTe(110) on 6 of MgS(100), with [1-1-2] along [011], in 80.5 Å² and 138 atoms; the film is strained by +4.3% and −1.7% in the plane and −0.5% along its normal", "values": {"valence_offset_eV": 0.5, "conduction_offset_eV": -1.3, "work_of_separation_J_per_m2": 0.24, "shortest_distance_across_A": 3.28, "interface_dipole_eV": -0.13, "alignment": "straddling (type I), with the lower conduction edge in ZnTe and the higher valence edge in ZnTe"}, "standard_errors": {}, "definitions": {"valence_offset_eV": "The film's valence edge less the substrate's.", "conduction_offset_eV": "The film's conduction edge less the substrate's.", "work_of_separation_J_per_m2": "The energy to part the interface into two relaxed slabs, with the film still strained.", "shortest_distance_across_A": "The shortest distance between an atom of the substrate and one of the film.", "interface_dipole_eV": "How far joining raises the film's levels against the substrate's, from where a common vacuum level puts them."}, "search": ["the learned potential PET-MAD, with D3's dispersion, relaxed 32 placings, and has a work of separation of 0.25 J/m² for this one", "MgS ends, before relaxing and in one cell of its face, in MgS, MgS at 2.6 Å", "ZnTe ends, before relaxing and in one cell of its face, in ZnTe, ZnTe at 2.2 Å"], "other_endings": [], "bonding": "shortest distance across 3.28 Å (Te–Mg, the film's atom first); contacts within 1.17 times their covalent radii and 0.7 Å of both atoms' shortest: none", "structure": {"cell_A": [[7.326, 0.0, 0.0], [0.0, 10.989, 0.0], [0.0, 0.0, 50.4]], "symbols": "Mg S Mg S Mg S Mg S Mg S Mg S Mg S Mg S Mg S Mg S Mg S Mg S Mg S Mg S Mg S Mg S Mg S Mg S Mg S Mg S Mg S Mg S Mg S Mg S Mg S Mg S Mg S Mg S Mg S Mg S Mg S Mg S Mg S Mg S Mg S Mg S Mg S Mg S Mg S Mg S Mg S Mg S Zn Te Zn Te Zn Te Zn Te Zn Te Zn Te Zn Te Zn Te Zn Te Zn Te Zn Te Zn Te Zn Te Zn Te Zn Te Zn Te Zn Te Zn Te Zn Te Zn Te Zn Te Zn Te Zn Te Zn Te Zn Te Zn Te Zn Te", "substrate_atoms": 84, "positions_from_the_learned_potential_A": [[3.66, 3.66, 7.28], [1.83, 1.83, 7.09], [1.83, 1.83, 9.71], [7.33, 3.66, 9.79], [0.0, 0.0, 12.35], [1.83, 1.83, 12.35], [1.83, 1.83, 14.94], [3.66, 0.0, 14.94], [0.0, 0.0, 17.53], [1.83, 1.83, 17.53], [1.82, 1.82, 20.16], [7.32, 10.99, 20.12], [7.3, 0.01, 22.68], [1.84, 1.81, 22.75], [3.66, 7.32, 7.28], [1.83, 5.49, 7.09], [1.83, 5.49, 9.71], [7.33, 7.32, 9.79], [0.0, 3.66, 12.35], [1.83, 5.49, 12.35], [1.83, 5.49, 14.94], [3.66, 3.66, 14.94], [0.0, 3.66, 17.53], [1.83, 5.49, 17.53], [1.84, 5.51, 20.16], [0.01, 3.67, 20.1], [0.02, 3.68, 22.63], [1.84, 5.51, 22.73], [3.66, 10.99, 7.28], [1.83, 9.15, 7.09], [1.83, 9.16, 9.71], [7.33, 10.99, 9.79], [0.0, 7.33, 12.35], [1.83, 9.16, 12.35], [1.83, 9.16, 14.94], [3.66, 7.33, 14.94], [0.0, 7.33, 17.53], [1.83, 9.16, 17.53], [1.83, 9.16, 20.19], [0.0, 7.33, 20.08], [0.01, 7.33, 22.55], [1.82, 9.17, 22.81], [7.32, 3.66, 7.28], [5.49, 1.83, 7.09], [5.49, 1.83, 9.71], [3.66, 3.66, 9.79], [3.66, 0.0, 12.35], [5.49, 1.83, 12.35], [5.49, 1.83, 14.94], [7.33, 0.0, 14.94], [3.66, 0.0, 17.53], [5.49, 1.83, 17.53], [5.5, 1.84, 20.17], [3.66, 0.0, 20.09], [3.67, 0.0, 22.57], [5.48, 1.86, 22.76], [7.32, 7.32, 7.28], [5.49, 5.49, 7.09], [5.49, 5.49, 9.71], [3.66, 7.32, 9.79], [3.66, 3.66, 12.35], [5.49, 5.49, 12.35], [5.49, 5.49, 14.94], [7.33, 3.66, 14.94], [3.66, 3.66, 17.53], [5.49, 5.49, 17.53], [5.49, 5.5, 20.17], [3.66, 3.66, 20.08], [3.66, 3.67, 22.56], [5.52, 5.48, 22.79], [7.32, 10.99, 7.28], [5.49, 9.15, 7.09], [5.49, 9.16, 9.71], [3.66, 10.99, 9.79], [3.66, 7.33, 12.35], [5.49, 9.16, 12.35], [5.49, 9.16, 14.94], [7.33, 7.33, 14.94], [3.66, 7.33, 17.53], [5.49, 9.16, 17.53], [5.49, 9.16, 20.15], [3.67, 7.33, 20.12], [3.66, 7.35, 22.71], [5.5, 9.16, 22.72], [4.0, 4.81, 42.59], [1.8, 3.64, 43.31], [0.71, 4.5, 41.07], [5.59, 3.54, 40.98], [1.92, 0.85, 38.84], [1.91, 3.54, 38.88], [0.71, 4.51, 36.73], [5.58, 3.54, 36.73], [4.37, 4.51, 34.59], [1.92, 3.54, 34.58], [0.71, 4.51, 32.44], [5.58, 3.54, 32.44], [4.36, 4.51, 30.33], [1.91, 3.53, 30.32], [0.71, 4.51, 28.17], [5.57, 3.54, 28.18], [4.0, 4.76, 26.53], [1.76, 3.6, 25.96], [6.44, 8.47, 42.59], [4.24, 7.3, 43.31], [3.16, 8.16, 41.07], [0.7, 7.2, 40.98], [4.36, 4.51, 38.84], [4.35, 7.21, 38.88], [3.15, 8.17, 36.73], [0.7, 7.2, 36.73], [6.81, 8.17, 34.59], [4.36, 7.2, 34.58], [3.15, 8.17, 32.44], [0.7, 7.2, 32.44], [6.79, 8.18, 30.34], [4.34, 7.2, 30.28], [3.13, 8.16, 28.1], [0.68, 7.19, 28.2], [6.45, 8.41, 26.53], [4.23, 7.25, 25.88], [1.56, 1.14, 42.59], [6.68, 10.96, 43.31], [5.6, 0.84, 41.07], [3.14, 10.86, 40.98], [6.8, 8.18, 38.84], [6.79, 10.87, 38.88], [5.59, 0.84, 36.73], [3.14, 10.86, 36.73], [1.93, 0.84, 34.59], [6.8, 10.86, 34.58], [5.59, 0.84, 32.44], [3.14, 10.86, 32.44], [1.93, 0.84, 30.32], [6.8, 10.88, 30.28], [5.61, 0.85, 28.09], [3.17, 10.85, 28.19], [1.6, 1.1, 26.56], [6.74, 10.9, 25.89]], "relaxed_positions_A": [[3.66, 3.66, 7.28], [1.83, 1.83, 7.09], [1.83, 1.83, 9.71], [7.33, 3.66, 9.79], [0.0, 0.0, 12.35], [1.83, 1.83, 12.35], [1.83, 1.83, 14.94], [3.66, 0.0, 14.94], [0.0, 0.0, 17.53], [1.83, 1.83, 17.53], [1.82, 1.82, 20.15], [7.32, 10.99, 20.12], [7.3, 0.01, 22.65], [1.84, 1.81, 22.78], [3.66, 7.32, 7.28], [1.83, 5.49, 7.09], [1.83, 5.49, 9.71], [7.33, 7.32, 9.79], [0.0, 3.66, 12.35], [1.83, 5.49, 12.35], [1.83, 5.49, 14.94], [3.66, 3.66, 14.94], [0.0, 3.66, 17.53], [1.83, 5.49, 17.53], [1.84, 5.5, 20.15], [0.0, 3.66, 20.11], [0.01, 3.66, 22.63], [1.84, 5.51, 22.75], [3.66, 10.99, 7.28], [1.83, 9.15, 7.09], [1.83, 9.16, 9.71], [7.33, 10.99, 9.79], [0.0, 7.33, 12.35], [1.83, 9.16, 12.35], [1.83, 9.16, 14.94], [3.66, 7.33, 14.94], [0.0, 7.33, 17.53], [1.83, 9.16, 17.53], [1.83, 9.16, 20.18], [-0.0, 7.33, 20.1], [0.01, 7.32, 22.57], [1.82, 9.17, 22.83], [7.32, 3.66, 7.28], [5.49, 1.83, 7.09], [5.49, 1.83, 9.71], [3.66, 3.66, 9.79], [3.66, 0.0, 12.35], [5.49, 1.83, 12.35], [5.49, 1.83, 14.94], [7.33, 0.0, 14.94], [3.66, 0.0, 17.53], [5.49, 1.83, 17.53], [5.5, 1.84, 20.16], [3.66, -0.0, 20.1], [3.67, -0.01, 22.59], [5.47, 1.85, 22.79], [7.32, 7.32, 7.28], [5.49, 5.49, 7.09], [5.49, 5.49, 9.71], [3.66, 7.32, 9.79], [3.66, 3.66, 12.35], [5.49, 5.49, 12.35], [5.49, 5.49, 14.94], [7.33, 3.66, 14.94], [3.66, 3.66, 17.53], [5.49, 5.49, 17.53], [5.49, 5.49, 20.17], [3.66, 3.66, 20.1], [3.66, 3.66, 22.58], [5.51, 5.48, 22.82], [7.32, 10.99, 7.28], [5.49, 9.15, 7.09], [5.49, 9.16, 9.71], [3.66, 10.99, 9.79], [3.66, 7.33, 12.35], [5.49, 9.16, 12.35], [5.49, 9.16, 14.94], [7.33, 7.33, 14.94], [3.66, 7.33, 17.53], [5.49, 9.16, 17.53], [5.49, 9.15, 20.15], [3.67, 7.33, 20.13], [3.66, 7.34, 22.68], [5.5, 9.15, 22.76], [3.99, 4.81, 42.62], [1.79, 3.64, 43.33], [0.7, 4.5, 41.09], [5.58, 3.54, 41.0], [1.91, 0.85, 38.87], [1.9, 3.55, 38.9], [0.7, 4.51, 36.75], [5.57, 3.54, 36.75], [4.36, 4.51, 34.61], [1.91, 3.54, 34.61], [0.7, 4.51, 32.47], [5.57, 3.54, 32.47], [4.36, 4.51, 30.34], [1.9, 3.54, 30.34], [0.72, 4.5, 28.17], [5.58, 3.54, 28.2], [4.01, 4.76, 26.54], [1.76, 3.61, 25.96], [6.43, 8.47, 42.62], [4.23, 7.3, 43.33], [3.15, 8.17, 41.09], [0.69, 7.2, 41.0], [4.35, 4.52, 38.87], [4.34, 7.21, 38.9], [3.14, 8.17, 36.75], [0.69, 7.2, 36.75], [6.8, 8.17, 34.61], [4.35, 7.2, 34.61], [3.14, 8.17, 32.47], [0.69, 7.2, 32.47], [6.79, 8.19, 30.35], [4.33, 7.21, 30.31], [3.13, 8.16, 28.12], [0.68, 7.19, 28.22], [6.46, 8.42, 26.54], [4.22, 7.27, 25.91], [1.55, 1.14, 42.62], [6.67, 10.96, 43.33], [5.59, 0.84, 41.09], [3.13, 10.86, 41.0], [6.79, 8.18, 38.87], [6.78, 10.87, 38.9], [5.58, 0.85, 36.75], [3.13, 10.87, 36.75], [1.92, 0.85, 34.61], [6.79, 10.87, 34.61], [5.58, 0.85, 32.47], [3.13, 10.87, 32.47], [1.92, 0.85, 30.34], [6.79, 10.88, 30.31], [5.61, 0.85, 28.11], [3.17, 10.85, 28.21], [1.61, 1.11, 26.57], [6.73, 10.92, 25.92]], "largest_force_eV_per_A": 0.042}, "run_times": ["structure search with the learned potential PET-MAD and D3 (138 atoms): 123 s on 16 vCPUs (AMD EPYC).", "r²SCAN+rVV10 potentials and edges of a bulk crystal in our DFT code, 2 runs (2 atoms): 3 to 4 s each on 16 vCPUs (AMD EPYC).", "HSE06 band edges of a bulk crystal in our DFT code, 2 runs (2 atoms): 4 to 26 s each on 16 vCPUs (AMD EPYC, Intel Xeon).", "r²SCAN+rVV10 relaxation of a slab in our DFT code, 3 runs (54 to 138 atoms): 34 to 174 s each on 16 vCPUs (AMD EPYC, Intel Xeon).", "r²SCAN+rVV10 single point of a slab in our DFT code, 3 runs (54 to 138 atoms): 31 to 133 s each on 16 vCPUs (AMD EPYC, Intel Xeon)."]}